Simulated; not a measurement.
{"series": "Thermal ALD from Ni(tmeda)Cl2 and SiHCl3 and then H2", "what_changes": "the film or its face", "about": "These values are gathered from the members' own records, and the series may have further members that aren't given here. A pair of members is compared in the methods that have both. The methods disagree on it if two put it in opposite orders, each by more than any stated margin, and it's otherwise too close to tell if one is within that margin. Signs are counted likewise. A percentage is null where the mean size is within the margin. Agreement between methods doesn't show that they're right.", "quantities": [{"quantity": "the lowest temperature at which the precursor by itself goes on depositing its metal, or a carbide, nitride, oxide or phosphide of it, in K", "methods_and_checks": ["Our own mean-field simulations of thermal ALD on one face of the film, every 25 °C from 50 to 650 °C, with rate constants from plane-wave DFT: rev-vdW-DF2's structures and vibrations, and each functional's single points. Doses are 10 Pa of the precursor for 2 s and 100 Pa of each co-reactant for 10 s. optB88-vdW is close kin to rev-vdW-DF2, and RPBE has no dispersion, which can give a molecule a false barrier to landing. The model has only the film's own surface and buries free carbon only where a quantity says so, so it can miss the decomposition that ends a real window. It assumes that by-products never return, so that an uphill cycle can run, that a dose of Si or B limits itself, and that just one layer of a compound film can react in a cycle, and mixes freely. It also assumes that H and a co-reactant's own species don't crowd the precursor's, though in DFT's layers they do. Many windows rest on that, so a note gives rev-vdW-DF2's value with shared crowding where it differs. Each cycle has its own list of steps, whose choice can change a carbon-bearing precursor's growth hundreds of times, and decide whether there is any. A full layer can jam, since a step's products need their whole size in it, which can give a false lack of growth. Growth can be very sensitive to those sizes: making one residue 7% smaller cut one cycle's a hundredfold, and giving fragments that differ only in H their own sizes, in place of one, moved some onsets by over 200 K, in several functionals alike. Growth counts as the film's where it's near its composition, the precursor doesn't go on depositing with its residues, and no one foreign solid stays favoured, with over one atom a nm² of its foreign elements on the face, through all the doses (in unlimited growth, the precursor's) of the last cycle, or of most of the last ones where they swing. One usually is after some dose, so a real film may be impure. Growth doesn't count as self-limited where a longer dose of the precursor, or of a co-reactant with Al or Zn, was found to raise the deposit steeply, to several layers. All four functionals put every checked deposition from a halide, a carbonyl or RuO4 too far uphill, by about half of its enthalpy's mean size, so a lack of growth, or etching, may be false even where they agree. This model missed our pass mark against published processes (70% of each outcome right, and temperatures within 50 K, better than guessing their median and 75% in order). So did an earlier version, whose cases guided its changes. It ran at its own doses, on flat faces, and is fitted to no case, but wasn't built blind to any. Growth counted, self-limited or not, at any temperature that the paper tried, unless one foreign solid stayed favoured. The figures are rev-vdW-DF2's. Its new cases are too few for a pass. Of 6 processes that grew the metal, it grew it in 3, but all of those are just old cases with one more dose. In 6 that grew an oxide or a nitride, it grew no metal, but nothing else either. For 7 precursors, its temperatures of decomposition were a mean 219 K from the published ones (42% of the absolute temperature; +162 K with its sign), or 120 K (23%; +40 K) if their carbon can become graphite, against 85 K for guessing their median. Many of the published ones are only upper bounds, and one is disputed. On the old cases, which are no test of the changes, it grew the metal in 19 of the 24 that did (RPBE in 4, and rev-vdW-DF2 in 2 if every adsorbate crowds every other), and wrongly in 3 of the 11 that didn't. It was off by 78 K (16%; +58 K) in 18 lowest reported temperatures of growth, against 47 K for guessing, and by 267 K (50%; +255 K) in 8 of decomposition, or 126 K (24%; +37 K) with graphite, against 86 K. Temperatures outside 50 to 650 °C count as those ends, and without graphite 9 of the 15 precursors didn't decompose below 650 °C. Most of the processes that grew the metal burn the ligands of Ru, Rh or Ir, and none confirms the model's growth from a chloride, or of a silicide or an aluminide. The model also missed our pass mark on published processes for Co, Cu, Ni, Pt, W and four nitrides, with no silicide or aluminide among them. They were listed beforehand, but the model was then changed after runs on closely related cycles, and a few weren't calculated. In rev-vdW-DF2 it grew the metal in 13 of 15 that did (7 if every adsorbate crowds every other, and 4 in RPBE), though two of those were only a Cu precursor's own decomposition. The count stayed at 13 until more of nitrogen's steps were added, which made it 14, but that came after these results had been seen, so the gain is no test. It grew the metal in just 2 of 12 more that had been set aside as poorer tests. It grew a conducting nitride in 2 of 10 that did, and only from 450 °C. Of 28 that gave an oxide, another nitride or nothing, it wrongly grew the conductor in 11 (4 with that crowding), and nothing in 14. With O₂ or O₃ as the only co-reactant, all 12 processes of Co, Cu, Ni and W really gave oxides, but it gave the metal in 7. It was off by a mean 122 K (23% of the absolute temperature; +89 K with its sign) in 11 lowest reported temperatures of growth, most of all on the nitrides, against 79 K for guessing their median. In 11 temperatures of decomposition, many only bounds and none on Cu or Ni, it was off by 264 K (51%; +264 K), or 135 K (26%; +84 K) with graphite, against 66 K. Those figures count as 650 °C the 2 that didn't grow below that, and the 7 that didn't decompose (1 with graphite)."], "members": [{"member": "NiSi(010)", "note": "Any metal from the precursor by itself grows at this compound face's rates, though it would soon cover the face, so such growth may be false. The precursor's carbon has no sink in the model's main runs, so any that stays shuts the face, and limits the growth by assumption. A lack of deposition by the precursor alone, or a window's upper end, is therefore no sign that it's stable. Only bare C atoms and chains become graphite, so any other fragments can jam the face, and delay that by over 100 K. Each functional takes free Ni(tmeda)Cl2 at its own lowest spin, with 0 unpaired electrons in rev-vdW-DF2, but 2 in r²SCAN+rVV10 and 2 in RPBE. On the face they all began from rev-vdW-DF2's spin, so one that favours another may bind it too weakly, by up to several tenths of an eV. Near or below the simulated amounts of Ni*, DFT's layers rebuild the face or react, so their saturation is unsure, and a real face may go on reacting."}, {"member": "NiSi(111)", "note": "No temperature can be given in r²SCAN+rVV10 and RPBE. With shared crowding, 898 K. Any metal from the precursor by itself grows at this compound face's rates, though it would soon cover the face, so such growth may be false. The precursor's carbon has no sink in the model's main runs, so any that stays shuts the face, and limits the growth by assumption. A lack of deposition by the precursor alone, or a window's upper end, is therefore no sign that it's stable. In the other limit, if its carbon can also become graphite with no barrier, which may be too easy, the precursor alone first goes on depositing at 650 °C in rev-vdW-DF2. Only bare C atoms and chains become graphite, so any other fragments can jam the face, and delay that by over 100 K. Each functional takes free Ni(tmeda)Cl2 at its own lowest spin, with 0 unpaired electrons in rev-vdW-DF2, but 2 in r²SCAN+rVV10 and 2 in RPBE. On the face they all began from rev-vdW-DF2's spin, so one that favours another may bind it too weakly, by up to several tenths of an eV.", "rev-vdW-DF2": 923.0, "optB88-vdW": 873.0}, {"member": "NiSi₂(111)", "note": "With shared crowding, 898 K. Any metal from the precursor by itself grows at this compound face's rates, though it would soon cover the face, so such growth may be false. The precursor's carbon has no sink in the model's main runs, so any that stays shuts the face, and limits the growth by assumption. A lack of deposition by the precursor alone, or a window's upper end, is therefore no sign that it's stable. In the other limit, if its carbon can also become graphite with no barrier, which may be too easy, the precursor alone first goes on depositing at 575 °C in rev-vdW-DF2. Only bare C atoms and chains become graphite, so any other fragments can jam the face, and delay that by over 100 K. Each functional takes free Ni(tmeda)Cl2 at its own lowest spin, with 0 unpaired electrons in rev-vdW-DF2, but 2 in r²SCAN+rVV10 and 2 in RPBE. On the face they all began from rev-vdW-DF2's spin, so one that favours another may bind it too weakly, by up to several tenths of an eV. Near or below the simulated amounts of Ni* and Cl*, DFT's layers rebuild the face or react, so their saturation is unsure, and a real face may go on reacting.", "rev-vdW-DF2": 848.0, "r²SCAN+rVV10": 848.0, "optB88-vdW": 848.0, "RPBE": 723.0}, {"member": "δ-Ni₂Si(100)", "note": "With shared crowding, 673 K. Any metal from the precursor by itself grows at this compound face's rates, though it would soon cover the face, so such growth may be false. The precursor's carbon has no sink in the model's main runs, so any that stays shuts the face, and limits the growth by assumption. A lack of deposition by the precursor alone, or a window's upper end, is therefore no sign that it's stable. In the other limit, if its carbon can also become graphite with no barrier, which may be too easy, the precursor alone first goes on depositing at 350 °C in rev-vdW-DF2. Only bare C atoms and chains become graphite, so any other fragments can jam the face, and delay that by over 100 K. NiCl2 leaves as fast as its vapour pressure in the model allows at 350 to 375 °C in r²SCAN+rVV10. That rate is an upper bound, and the pressure can be several powers of ten off, so any etching, onset or end of growth there is unsure. Each functional takes free Ni(tmeda)Cl2 at its own lowest spin, with 0 unpaired electrons in rev-vdW-DF2, but 2 in r²SCAN+rVV10 and 2 in RPBE. On the face they all began from rev-vdW-DF2's spin, so one that favours another may bind it too weakly, by up to several tenths of an eV.", "rev-vdW-DF2": 623.0, "r²SCAN+rVV10": 723.0, "optB88-vdW": 673.0, "RPBE": 848.0}]}, {"quantity": "the lowest temperature at which one dose of the precursor by itself leaves a C atom a nm² in broken ligands, in K", "methods_and_checks": ["Our own mean-field simulations of thermal ALD on one face of the film, every 25 °C from 50 to 650 °C, with rate constants from plane-wave DFT: rev-vdW-DF2's structures and vibrations, and each functional's single points. Doses are 10 Pa of the precursor for 2 s and 100 Pa of each co-reactant for 10 s. optB88-vdW is close kin to rev-vdW-DF2, and RPBE has no dispersion, which can give a molecule a false barrier to landing. The model has only the film's own surface and buries free carbon only where a quantity says so, so it can miss the decomposition that ends a real window. It assumes that by-products never return, so that an uphill cycle can run, that a dose of Si or B limits itself, and that just one layer of a compound film can react in a cycle, and mixes freely. It also assumes that H and a co-reactant's own species don't crowd the precursor's, though in DFT's layers they do. Many windows rest on that, so a note gives rev-vdW-DF2's value with shared crowding where it differs. Each cycle has its own list of steps, whose choice can change a carbon-bearing precursor's growth hundreds of times, and decide whether there is any. A full layer can jam, since a step's products need their whole size in it, which can give a false lack of growth. Growth can be very sensitive to those sizes: making one residue 7% smaller cut one cycle's a hundredfold, and giving fragments that differ only in H their own sizes, in place of one, moved some onsets by over 200 K, in several functionals alike. Growth counts as the film's where it's near its composition, the precursor doesn't go on depositing with its residues, and no one foreign solid stays favoured, with over one atom a nm² of its foreign elements on the face, through all the doses (in unlimited growth, the precursor's) of the last cycle, or of most of the last ones where they swing. One usually is after some dose, so a real film may be impure. Growth doesn't count as self-limited where a longer dose of the precursor, or of a co-reactant with Al or Zn, was found to raise the deposit steeply, to several layers. All four functionals put every checked deposition from a halide, a carbonyl or RuO4 too far uphill, by about half of its enthalpy's mean size, so a lack of growth, or etching, may be false even where they agree. This model missed our pass mark against published processes (70% of each outcome right, and temperatures within 50 K, better than guessing their median and 75% in order). So did an earlier version, whose cases guided its changes. It ran at its own doses, on flat faces, and is fitted to no case, but wasn't built blind to any. Growth counted, self-limited or not, at any temperature that the paper tried, unless one foreign solid stayed favoured. The figures are rev-vdW-DF2's. Its new cases are too few for a pass. Of 6 processes that grew the metal, it grew it in 3, but all of those are just old cases with one more dose. In 6 that grew an oxide or a nitride, it grew no metal, but nothing else either. For 7 precursors, its temperatures of decomposition were a mean 219 K from the published ones (42% of the absolute temperature; +162 K with its sign), or 120 K (23%; +40 K) if their carbon can become graphite, against 85 K for guessing their median. Many of the published ones are only upper bounds, and one is disputed. On the old cases, which are no test of the changes, it grew the metal in 19 of the 24 that did (RPBE in 4, and rev-vdW-DF2 in 2 if every adsorbate crowds every other), and wrongly in 3 of the 11 that didn't. It was off by 78 K (16%; +58 K) in 18 lowest reported temperatures of growth, against 47 K for guessing, and by 267 K (50%; +255 K) in 8 of decomposition, or 126 K (24%; +37 K) with graphite, against 86 K. Temperatures outside 50 to 650 °C count as those ends, and without graphite 9 of the 15 precursors didn't decompose below 650 °C. Most of the processes that grew the metal burn the ligands of Ru, Rh or Ir, and none confirms the model's growth from a chloride, or of a silicide or an aluminide. The model also missed our pass mark on published processes for Co, Cu, Ni, Pt, W and four nitrides, with no silicide or aluminide among them. They were listed beforehand, but the model was then changed after runs on closely related cycles, and a few weren't calculated. In rev-vdW-DF2 it grew the metal in 13 of 15 that did (7 if every adsorbate crowds every other, and 4 in RPBE), though two of those were only a Cu precursor's own decomposition. The count stayed at 13 until more of nitrogen's steps were added, which made it 14, but that came after these results had been seen, so the gain is no test. It grew the metal in just 2 of 12 more that had been set aside as poorer tests. It grew a conducting nitride in 2 of 10 that did, and only from 450 °C. Of 28 that gave an oxide, another nitride or nothing, it wrongly grew the conductor in 11 (4 with that crowding), and nothing in 14. With O₂ or O₃ as the only co-reactant, all 12 processes of Co, Cu, Ni and W really gave oxides, but it gave the metal in 7. It was off by a mean 122 K (23% of the absolute temperature; +89 K with its sign) in 11 lowest reported temperatures of growth, most of all on the nitrides, against 79 K for guessing their median. In 11 temperatures of decomposition, many only bounds and none on Cu or Ni, it was off by 264 K (51%; +264 K), or 135 K (26%; +84 K) with graphite, against 66 K. Those figures count as 650 °C the 2 that didn't grow below that, and the 7 that didn't decompose (1 with graphite)."], "members": [{"member": "NiSi(010)", "note": "None up to 923 K in rev-vdW-DF2 and RPBE. Any metal from the precursor by itself grows at this compound face's rates, though it would soon cover the face, so such growth may be false. The precursor's carbon has no sink in the model's main runs, so any that stays shuts the face, and limits the growth by assumption. A lack of deposition by the precursor alone, or a window's upper end, is therefore no sign that it's stable. Only bare C atoms and chains become graphite, so any other fragments can jam the face, and delay that by over 100 K. Each functional takes free Ni(tmeda)Cl2 at its own lowest spin, with 0 unpaired electrons in rev-vdW-DF2, but 2 in r²SCAN+rVV10 and 2 in RPBE. On the face they all began from rev-vdW-DF2's spin, so one that favours another may bind it too weakly, by up to several tenths of an eV. Near or below the simulated amounts of Ni*, DFT's layers rebuild the face or react, so their saturation is unsure, and a real face may go on reacting.", "optB88-vdW": 723.0}, {"member": "NiSi(111)", "note": "None up to 923 K in rev-vdW-DF2, r²SCAN+rVV10, optB88-vdW and RPBE. Any metal from the precursor by itself grows at this compound face's rates, though it would soon cover the face, so such growth may be false. The precursor's carbon has no sink in the model's main runs, so any that stays shuts the face, and limits the growth by assumption. A lack of deposition by the precursor alone, or a window's upper end, is therefore no sign that it's stable. In the other limit, if its carbon can also become graphite with no barrier, which may be too easy, the precursor alone first goes on depositing at 650 °C in rev-vdW-DF2. Only bare C atoms and chains become graphite, so any other fragments can jam the face, and delay that by over 100 K. Each functional takes free Ni(tmeda)Cl2 at its own lowest spin, with 0 unpaired electrons in rev-vdW-DF2, but 2 in r²SCAN+rVV10 and 2 in RPBE. On the face they all began from rev-vdW-DF2's spin, so one that favours another may bind it too weakly, by up to several tenths of an eV."}, {"member": "NiSi₂(111)", "note": "None up to 923 K in rev-vdW-DF2, r²SCAN+rVV10 and optB88-vdW. Any metal from the precursor by itself grows at this compound face's rates, though it would soon cover the face, so such growth may be false. The precursor's carbon has no sink in the model's main runs, so any that stays shuts the face, and limits the growth by assumption. A lack of deposition by the precursor alone, or a window's upper end, is therefore no sign that it's stable. In the other limit, if its carbon can also become graphite with no barrier, which may be too easy, the precursor alone first goes on depositing at 575 °C in rev-vdW-DF2. Only bare C atoms and chains become graphite, so any other fragments can jam the face, and delay that by over 100 K. Each functional takes free Ni(tmeda)Cl2 at its own lowest spin, with 0 unpaired electrons in rev-vdW-DF2, but 2 in r²SCAN+rVV10 and 2 in RPBE. On the face they all began from rev-vdW-DF2's spin, so one that favours another may bind it too weakly, by up to several tenths of an eV. Near or below the simulated amounts of Ni* and Cl*, DFT's layers rebuild the face or react, so their saturation is unsure, and a real face may go on reacting.", "RPBE": 923.0}, {"member": "δ-Ni₂Si(100)", "note": "None up to 923 K in RPBE. Any metal from the precursor by itself grows at this compound face's rates, though it would soon cover the face, so such growth may be false. The precursor's carbon has no sink in the model's main runs, so any that stays shuts the face, and limits the growth by assumption. A lack of deposition by the precursor alone, or a window's upper end, is therefore no sign that it's stable. In the other limit, if its carbon can also become graphite with no barrier, which may be too easy, the precursor alone first goes on depositing at 350 °C in rev-vdW-DF2. Only bare C atoms and chains become graphite, so any other fragments can jam the face, and delay that by over 100 K. NiCl2 leaves as fast as its vapour pressure in the model allows at 350 to 375 °C in r²SCAN+rVV10. That rate is an upper bound, and the pressure can be several powers of ten off, so any etching, onset or end of growth there is unsure. Each functional takes free Ni(tmeda)Cl2 at its own lowest spin, with 0 unpaired electrons in rev-vdW-DF2, but 2 in r²SCAN+rVV10 and 2 in RPBE. On the face they all began from rev-vdW-DF2's spin, so one that favours another may bind it too weakly, by up to several tenths of an eV.", "r²SCAN+rVV10": 598.0, "optB88-vdW": 648.0}]}, {"quantity": "the lowest temperature at which the precursor by itself goes on depositing if its carbon can also become graphite with no barrier, in K", "methods_and_checks": ["Our own mean-field simulations of thermal ALD on one face of the film, every 25 °C from 50 to 650 °C, with rate constants from plane-wave DFT: rev-vdW-DF2's structures and vibrations, and each functional's single points. Doses are 10 Pa of the precursor for 2 s and 100 Pa of each co-reactant for 10 s. optB88-vdW is close kin to rev-vdW-DF2, and RPBE has no dispersion, which can give a molecule a false barrier to landing. The model has only the film's own surface and buries free carbon only where a quantity says so, so it can miss the decomposition that ends a real window. It assumes that by-products never return, so that an uphill cycle can run, that a dose of Si or B limits itself, and that just one layer of a compound film can react in a cycle, and mixes freely. It also assumes that H and a co-reactant's own species don't crowd the precursor's, though in DFT's layers they do. Many windows rest on that, so a note gives rev-vdW-DF2's value with shared crowding where it differs. Each cycle has its own list of steps, whose choice can change a carbon-bearing precursor's growth hundreds of times, and decide whether there is any. A full layer can jam, since a step's products need their whole size in it, which can give a false lack of growth. Growth can be very sensitive to those sizes: making one residue 7% smaller cut one cycle's a hundredfold, and giving fragments that differ only in H their own sizes, in place of one, moved some onsets by over 200 K, in several functionals alike. Growth counts as the film's where it's near its composition, the precursor doesn't go on depositing with its residues, and no one foreign solid stays favoured, with over one atom a nm² of its foreign elements on the face, through all the doses (in unlimited growth, the precursor's) of the last cycle, or of most of the last ones where they swing. One usually is after some dose, so a real film may be impure. Growth doesn't count as self-limited where a longer dose of the precursor, or of a co-reactant with Al or Zn, was found to raise the deposit steeply, to several layers. All four functionals put every checked deposition from a halide, a carbonyl or RuO4 too far uphill, by about half of its enthalpy's mean size, so a lack of growth, or etching, may be false even where they agree. This model missed our pass mark against published processes (70% of each outcome right, and temperatures within 50 K, better than guessing their median and 75% in order). So did an earlier version, whose cases guided its changes. It ran at its own doses, on flat faces, and is fitted to no case, but wasn't built blind to any. Growth counted, self-limited or not, at any temperature that the paper tried, unless one foreign solid stayed favoured. The figures are rev-vdW-DF2's. Its new cases are too few for a pass. Of 6 processes that grew the metal, it grew it in 3, but all of those are just old cases with one more dose. In 6 that grew an oxide or a nitride, it grew no metal, but nothing else either. For 7 precursors, its temperatures of decomposition were a mean 219 K from the published ones (42% of the absolute temperature; +162 K with its sign), or 120 K (23%; +40 K) if their carbon can become graphite, against 85 K for guessing their median. Many of the published ones are only upper bounds, and one is disputed. On the old cases, which are no test of the changes, it grew the metal in 19 of the 24 that did (RPBE in 4, and rev-vdW-DF2 in 2 if every adsorbate crowds every other), and wrongly in 3 of the 11 that didn't. It was off by 78 K (16%; +58 K) in 18 lowest reported temperatures of growth, against 47 K for guessing, and by 267 K (50%; +255 K) in 8 of decomposition, or 126 K (24%; +37 K) with graphite, against 86 K. Temperatures outside 50 to 650 °C count as those ends, and without graphite 9 of the 15 precursors didn't decompose below 650 °C. Most of the processes that grew the metal burn the ligands of Ru, Rh or Ir, and none confirms the model's growth from a chloride, or of a silicide or an aluminide. The model also missed our pass mark on published processes for Co, Cu, Ni, Pt, W and four nitrides, with no silicide or aluminide among them. They were listed beforehand, but the model was then changed after runs on closely related cycles, and a few weren't calculated. In rev-vdW-DF2 it grew the metal in 13 of 15 that did (7 if every adsorbate crowds every other, and 4 in RPBE), though two of those were only a Cu precursor's own decomposition. The count stayed at 13 until more of nitrogen's steps were added, which made it 14, but that came after these results had been seen, so the gain is no test. It grew the metal in just 2 of 12 more that had been set aside as poorer tests. It grew a conducting nitride in 2 of 10 that did, and only from 450 °C. Of 28 that gave an oxide, another nitride or nothing, it wrongly grew the conductor in 11 (4 with that crowding), and nothing in 14. With O₂ or O₃ as the only co-reactant, all 12 processes of Co, Cu, Ni and W really gave oxides, but it gave the metal in 7. It was off by a mean 122 K (23% of the absolute temperature; +89 K with its sign) in 11 lowest reported temperatures of growth, most of all on the nitrides, against 79 K for guessing their median. In 11 temperatures of decomposition, many only bounds and none on Cu or Ni, it was off by 264 K (51%; +264 K), or 135 K (26%; +84 K) with graphite, against 66 K. Those figures count as 650 °C the 2 that didn't grow below that, and the 7 that didn't decompose (1 with graphite)."], "members": [{"member": "NiSi(010)", "note": "Any metal from the precursor by itself grows at this compound face's rates, though it would soon cover the face, so such growth may be false. The precursor's carbon has no sink in the model's main runs, so any that stays shuts the face, and limits the growth by assumption. A lack of deposition by the precursor alone, or a window's upper end, is therefore no sign that it's stable. Only bare C atoms and chains become graphite, so any other fragments can jam the face, and delay that by over 100 K. Each functional takes free Ni(tmeda)Cl2 at its own lowest spin, with 0 unpaired electrons in rev-vdW-DF2, but 2 in r²SCAN+rVV10 and 2 in RPBE. On the face they all began from rev-vdW-DF2's spin, so one that favours another may bind it too weakly, by up to several tenths of an eV. Near or below the simulated amounts of Ni*, DFT's layers rebuild the face or react, so their saturation is unsure, and a real face may go on reacting."}, {"member": "NiSi(111)", "note": "No temperature can be given in r²SCAN+rVV10. With shared crowding, 898 K. Any metal from the precursor by itself grows at this compound face's rates, though it would soon cover the face, so such growth may be false. The precursor's carbon has no sink in the model's main runs, so any that stays shuts the face, and limits the growth by assumption. A lack of deposition by the precursor alone, or a window's upper end, is therefore no sign that it's stable. In the other limit, if its carbon can also become graphite with no barrier, which may be too easy, the precursor alone first goes on depositing at 650 °C in rev-vdW-DF2. Only bare C atoms and chains become graphite, so any other fragments can jam the face, and delay that by over 100 K. Each functional takes free Ni(tmeda)Cl2 at its own lowest spin, with 0 unpaired electrons in rev-vdW-DF2, but 2 in r²SCAN+rVV10 and 2 in RPBE. On the face they all began from rev-vdW-DF2's spin, so one that favours another may bind it too weakly, by up to several tenths of an eV.", "rev-vdW-DF2": 923.0, "optB88-vdW": 898.0, "RPBE": 848.0}, {"member": "NiSi₂(111)", "note": "With shared crowding, 898 K. Any metal from the precursor by itself grows at this compound face's rates, though it would soon cover the face, so such growth may be false. The precursor's carbon has no sink in the model's main runs, so any that stays shuts the face, and limits the growth by assumption. A lack of deposition by the precursor alone, or a window's upper end, is therefore no sign that it's stable. In the other limit, if its carbon can also become graphite with no barrier, which may be too easy, the precursor alone first goes on depositing at 575 °C in rev-vdW-DF2. Only bare C atoms and chains become graphite, so any other fragments can jam the face, and delay that by over 100 K. Each functional takes free Ni(tmeda)Cl2 at its own lowest spin, with 0 unpaired electrons in rev-vdW-DF2, but 2 in r²SCAN+rVV10 and 2 in RPBE. On the face they all began from rev-vdW-DF2's spin, so one that favours another may bind it too weakly, by up to several tenths of an eV. Near or below the simulated amounts of Ni* and Cl*, DFT's layers rebuild the face or react, so their saturation is unsure, and a real face may go on reacting.", "rev-vdW-DF2": 848.0, "r²SCAN+rVV10": 848.0, "optB88-vdW": 848.0, "RPBE": 723.0}, {"member": "δ-Ni₂Si(100)", "note": "With shared crowding, 673 K. Any metal from the precursor by itself grows at this compound face's rates, though it would soon cover the face, so such growth may be false. The precursor's carbon has no sink in the model's main runs, so any that stays shuts the face, and limits the growth by assumption. A lack of deposition by the precursor alone, or a window's upper end, is therefore no sign that it's stable. In the other limit, if its carbon can also become graphite with no barrier, which may be too easy, the precursor alone first goes on depositing at 350 °C in rev-vdW-DF2. Only bare C atoms and chains become graphite, so any other fragments can jam the face, and delay that by over 100 K. NiCl2 leaves as fast as its vapour pressure in the model allows at 350 to 375 °C in r²SCAN+rVV10. That rate is an upper bound, and the pressure can be several powers of ten off, so any etching, onset or end of growth there is unsure. Each functional takes free Ni(tmeda)Cl2 at its own lowest spin, with 0 unpaired electrons in rev-vdW-DF2, but 2 in r²SCAN+rVV10 and 2 in RPBE. On the face they all began from rev-vdW-DF2's spin, so one that favours another may bind it too weakly, by up to several tenths of an eV.", "rev-vdW-DF2": 623.0, "r²SCAN+rVV10": 723.0, "optB88-vdW": 673.0, "RPBE": 848.0}]}, {"quantity": "the width of the film's window of self-limited growth up to 400 °C, in K (25 for each temperature in it)", "methods_and_checks": ["Our own mean-field simulations of thermal ALD on one face of the film, every 25 °C from 50 to 650 °C, with rate constants from plane-wave DFT: rev-vdW-DF2's structures and vibrations, and each functional's single points. Doses are 10 Pa of the precursor for 2 s and 100 Pa of each co-reactant for 10 s. optB88-vdW is close kin to rev-vdW-DF2, and RPBE has no dispersion, which can give a molecule a false barrier to landing. The model has only the film's own surface and buries free carbon only where a quantity says so, so it can miss the decomposition that ends a real window. It assumes that by-products never return, so that an uphill cycle can run, that a dose of Si or B limits itself, and that just one layer of a compound film can react in a cycle, and mixes freely. It also assumes that H and a co-reactant's own species don't crowd the precursor's, though in DFT's layers they do. Many windows rest on that, so a note gives rev-vdW-DF2's value with shared crowding where it differs. Each cycle has its own list of steps, whose choice can change a carbon-bearing precursor's growth hundreds of times, and decide whether there is any. A full layer can jam, since a step's products need their whole size in it, which can give a false lack of growth. Growth can be very sensitive to those sizes: making one residue 7% smaller cut one cycle's a hundredfold, and giving fragments that differ only in H their own sizes, in place of one, moved some onsets by over 200 K, in several functionals alike. Growth counts as the film's where it's near its composition, the precursor doesn't go on depositing with its residues, and no one foreign solid stays favoured, with over one atom a nm² of its foreign elements on the face, through all the doses (in unlimited growth, the precursor's) of the last cycle, or of most of the last ones where they swing. One usually is after some dose, so a real film may be impure. Growth doesn't count as self-limited where a longer dose of the precursor, or of a co-reactant with Al or Zn, was found to raise the deposit steeply, to several layers. All four functionals put every checked deposition from a halide, a carbonyl or RuO4 too far uphill, by about half of its enthalpy's mean size, so a lack of growth, or etching, may be false even where they agree. This model missed our pass mark against published processes (70% of each outcome right, and temperatures within 50 K, better than guessing their median and 75% in order). So did an earlier version, whose cases guided its changes. It ran at its own doses, on flat faces, and is fitted to no case, but wasn't built blind to any. Growth counted, self-limited or not, at any temperature that the paper tried, unless one foreign solid stayed favoured. The figures are rev-vdW-DF2's. Its new cases are too few for a pass. Of 6 processes that grew the metal, it grew it in 3, but all of those are just old cases with one more dose. In 6 that grew an oxide or a nitride, it grew no metal, but nothing else either. For 7 precursors, its temperatures of decomposition were a mean 219 K from the published ones (42% of the absolute temperature; +162 K with its sign), or 120 K (23%; +40 K) if their carbon can become graphite, against 85 K for guessing their median. Many of the published ones are only upper bounds, and one is disputed. On the old cases, which are no test of the changes, it grew the metal in 19 of the 24 that did (RPBE in 4, and rev-vdW-DF2 in 2 if every adsorbate crowds every other), and wrongly in 3 of the 11 that didn't. It was off by 78 K (16%; +58 K) in 18 lowest reported temperatures of growth, against 47 K for guessing, and by 267 K (50%; +255 K) in 8 of decomposition, or 126 K (24%; +37 K) with graphite, against 86 K. Temperatures outside 50 to 650 °C count as those ends, and without graphite 9 of the 15 precursors didn't decompose below 650 °C. Most of the processes that grew the metal burn the ligands of Ru, Rh or Ir, and none confirms the model's growth from a chloride, or of a silicide or an aluminide. The model also missed our pass mark on published processes for Co, Cu, Ni, Pt, W and four nitrides, with no silicide or aluminide among them. They were listed beforehand, but the model was then changed after runs on closely related cycles, and a few weren't calculated. In rev-vdW-DF2 it grew the metal in 13 of 15 that did (7 if every adsorbate crowds every other, and 4 in RPBE), though two of those were only a Cu precursor's own decomposition. The count stayed at 13 until more of nitrogen's steps were added, which made it 14, but that came after these results had been seen, so the gain is no test. It grew the metal in just 2 of 12 more that had been set aside as poorer tests. It grew a conducting nitride in 2 of 10 that did, and only from 450 °C. Of 28 that gave an oxide, another nitride or nothing, it wrongly grew the conductor in 11 (4 with that crowding), and nothing in 14. With O₂ or O₃ as the only co-reactant, all 12 processes of Co, Cu, Ni and W really gave oxides, but it gave the metal in 7. It was off by a mean 122 K (23% of the absolute temperature; +89 K with its sign) in 11 lowest reported temperatures of growth, most of all on the nitrides, against 79 K for guessing their median. In 11 temperatures of decomposition, many only bounds and none on Cu or Ni, it was off by 264 K (51%; +264 K), or 135 K (26%; +84 K) with graphite, against 66 K. Those figures count as 650 °C the 2 that didn't grow below that, and the 7 that didn't decompose (1 with graphite)."], "members": [{"member": "NiSi(010)", "note": "Any metal from the precursor by itself grows at this compound face's rates, though it would soon cover the face, so such growth may be false. The precursor's carbon has no sink in the model's main runs, so any that stays shuts the face, and limits the growth by assumption. A lack of deposition by the precursor alone, or a window's upper end, is therefore no sign that it's stable. Only bare C atoms and chains become graphite, so any other fragments can jam the face, and delay that by over 100 K. Each functional takes free Ni(tmeda)Cl2 at its own lowest spin, with 0 unpaired electrons in rev-vdW-DF2, but 2 in r²SCAN+rVV10 and 2 in RPBE. On the face they all began from rev-vdW-DF2's spin, so one that favours another may bind it too weakly, by up to several tenths of an eV. In rev-vdW-DF2 at 200 to 400 °C a dose converts or removes nearly all of the main solid in the one layer within reach, so with a deeper reach it might go on. Near or below the simulated amounts of Ni*, DFT's layers rebuild the face or react, so their saturation is unsure, and a real face may go on reacting.", "rev-vdW-DF2": 0.0, "r²SCAN+rVV10": 0.0, "optB88-vdW": 0.0, "RPBE": 0.0}, {"member": "NiSi(111)", "note": "Any metal from the precursor by itself grows at this compound face's rates, though it would soon cover the face, so such growth may be false. The precursor's carbon has no sink in the model's main runs, so any that stays shuts the face, and limits the growth by assumption. A lack of deposition by the precursor alone, or a window's upper end, is therefore no sign that it's stable. In the other limit, if its carbon can also become graphite with no barrier, which may be too easy, the precursor alone first goes on depositing at 650 °C in rev-vdW-DF2. Only bare C atoms and chains become graphite, so any other fragments can jam the face, and delay that by over 100 K. Each functional takes free Ni(tmeda)Cl2 at its own lowest spin, with 0 unpaired electrons in rev-vdW-DF2, but 2 in r²SCAN+rVV10 and 2 in RPBE. On the face they all began from rev-vdW-DF2's spin, so one that favours another may bind it too weakly, by up to several tenths of an eV. In rev-vdW-DF2 at 250 to 400 °C a dose converts or removes nearly all of the main solid in the one layer within reach, so with a deeper reach it might go on.", "rev-vdW-DF2": 0.0, "r²SCAN+rVV10": 0.0, "optB88-vdW": 0.0, "RPBE": 0.0}, {"member": "NiSi₂(111)", "note": "Any metal from the precursor by itself grows at this compound face's rates, though it would soon cover the face, so such growth may be false. The precursor's carbon has no sink in the model's main runs, so any that stays shuts the face, and limits the growth by assumption. A lack of deposition by the precursor alone, or a window's upper end, is therefore no sign that it's stable. In the other limit, if its carbon can also become graphite with no barrier, which may be too easy, the precursor alone first goes on depositing at 575 °C in rev-vdW-DF2. Only bare C atoms and chains become graphite, so any other fragments can jam the face, and delay that by over 100 K. Each functional takes free Ni(tmeda)Cl2 at its own lowest spin, with 0 unpaired electrons in rev-vdW-DF2, but 2 in r²SCAN+rVV10 and 2 in RPBE. On the face they all began from rev-vdW-DF2's spin, so one that favours another may bind it too weakly, by up to several tenths of an eV. In rev-vdW-DF2 at 375 to 400 °C a dose converts or removes nearly all of the main solid in the one layer within reach, so with a deeper reach it might go on. Near or below the simulated amounts of Ni* and Cl*, DFT's layers rebuild the face or react, so their saturation is unsure, and a real face may go on reacting.", "rev-vdW-DF2": 0.0, "r²SCAN+rVV10": 0.0, "optB88-vdW": 0.0, "RPBE": 0.0}, {"member": "δ-Ni₂Si(100)", "note": "With shared crowding, 200 K. Any metal from the precursor by itself grows at this compound face's rates, though it would soon cover the face, so such growth may be false. The precursor's carbon has no sink in the model's main runs, so any that stays shuts the face, and limits the growth by assumption. A lack of deposition by the precursor alone, or a window's upper end, is therefore no sign that it's stable. In the other limit, if its carbon can also become graphite with no barrier, which may be too easy, the precursor alone first goes on depositing at 350 °C in rev-vdW-DF2. Only bare C atoms and chains become graphite, so any other fragments can jam the face, and delay that by over 100 K. NiCl2 leaves as fast as its vapour pressure in the model allows at 350 to 375 °C in r²SCAN+rVV10. That rate is an upper bound, and the pressure can be several powers of ten off, so any etching, onset or end of growth there is unsure. Each functional takes free Ni(tmeda)Cl2 at its own lowest spin, with 0 unpaired electrons in rev-vdW-DF2, but 2 in r²SCAN+rVV10 and 2 in RPBE. On the face they all began from rev-vdW-DF2's spin, so one that favours another may bind it too weakly, by up to several tenths of an eV. Up to 400 °C the film is etched as NiCl2 in only some functionals (400 °C in RPBE), so that may be their error. At 400 °C that gas's vapour pressure is about 1e0 Pa in rev-vdW-DF2, 1e-4 Pa in r²SCAN+rVV10, 1e-1 Pa in optB88-vdW and 1e9 Pa in RPBE. In rev-vdW-DF2 at 100 and 175 to 400 °C a dose converts or removes nearly all of the main solid in the one layer within reach, so with a deeper reach it might go on."}]}]}